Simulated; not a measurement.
{"property": "how strain changes a point defect's energies", "host": "α-Al2O3", "formula": "Al2O3", "defect": "a vacancy of Al paired with an interstitial H", "symbol": "v_Al–H_i", "method": "Plane-wave PAW DFT, in a supercell of 190 sites with one k-point away from Γ, Gaussian smearing of 0.01 eV and no symmetry, at 0 K and without vibrations, dispersion or spin–orbit coupling. Each charge starts from its own lowest site, structure and spin, which a search of many sites, rebonded shapes and random moves had found in r²SCAN and HSE06, without strain and with an older build. HSE06 relaxed the atoms to 0.005 eV/Å without strain, and to 0.01 at each strain of the series. DD-r²SCAN, r²SCAN and HSEsol each moved the atoms again, without strain. Each method has its own lattice and elastic constants, and its cutoff's middle is 510 eV in HSE06, 570 eV in DD-r²SCAN, 570 eV in r²SCAN and 570 eV in HSEsol. DD-r²SCAN is a dielectric-dependent global hybrid on r²SCAN, whose 32.2% of exact exchange is the inverse of r²SCAN's optical permittivity. G₀W₀ gives only the slope of the host's gap, on r²SCAN's orbitals and lattice and among 4×4×4 k-points. Each relaxed cell was searched for lower electronic states, with an open shell's net spin held. A strained one starts from the unstrained structure and magnetic order, so another form may come lower under strain. Dipoles come from the stress less the perfect supercell's, averaged over the defect's own symmetry. Charged formation energies have Kumagai and Oba's correction, with r²SCAN's static permittivity and its slope in the strain. Their dipoles take the band edge's own slope, in place of the program's estimated offset.", "known_error": "Against measurements, and as a share of their mean size, HSE06 missed the volumes of 12 dopants in Si, Ge, GaAs and diamond by 20% on average, the pressure shifts of 16 levels in Si, Ge, GaAs and InP by 19%, and the traceless dipoles of 6 defects in Si and diamond by 26%, with every clear sign right. Most of those levels' shifts are largely the band's own. No other host was checked, and so no oxide or nitride.", "definitions": "Strain and stress are positive in tension. The conventional cell's a lies along x and its b in the plane of x and y, and tensors are listed as xx, yy, zz, yz, xz and xy. The elastic dipole is minus the formation energy's slope in the strain, with the atoms' chemical potentials fixed. The relaxation volume is that energy's slope in the pressure, where 1 Å³ is 6.24 meV/GPa. It's the crystal's change of volume at a fixed number of sites. An atom's listed neighbours are only its nearest, and may leave out bonds that are over about a tenth longer. So these volumes and the series leave out the new site that a vacancy's atom may take elsewhere, which its formation volume and enthalpy would include. A charged defect's values depend on where its electrons go, and have the Fermi level tied to the valence band's top unless they name the conduction band. Where a strain splits either edge, dipoles and slopes take its mean, while the series takes the highest valence state and the lowest conduction one. Under biaxial strain the crystal is a film on the named plane with a free face, and under uniaxial stress a bar along the named direction with free sides, both by linear elasticity. Slopes are for the printed orientation under each equivalent plane or direction. The series takes at each sign the one that lowers the energy most, as if the defect could turn. Each charge is oriented and turned by itself, so the difference of two charges' printed slopes needn't be a level's. The values hold only for the printed form and its copies under the host's symmetry. Any form on an unlike site or along an unlike bond wasn't strained, though it can lie close in energy and have slopes of the other sign.", "notes": ["At the charge 0: Another spin lay close in the search, so the spin is uncertain.", "By the search it can also take the charge -4, +1 and +2, at which it wasn't strained.", "All the methods share a supercell and k-point that needn't have the host's symmetry. Where an unpaired electron has nearly equal orbitals to choose from, that can pick one or turn the dipole.", "r²SCAN has no value for the charge -1, since its spin was shared out differently."], "host_crystal": {"space_group": "R-3c", "a_b_c_Å": {"HSE06": [4.753, 4.753, 12.98], "DD-r²SCAN": [4.719, 4.719, 12.89], "r²SCAN": [4.759, 4.759, 12.996], "HSEsol": [4.73, 4.73, 12.906]}, "volume_per_atom_Å3": {"HSE06": 8.46, "DD-r²SCAN": 8.29, "r²SCAN": 8.5, "HSEsol": 8.34}, "bulk_modulus_GPa": {"HSE06": 258, "DD-r²SCAN": 277, "r²SCAN": 255, "HSEsol": 266}, "elastic_constants_in_HSE06_GPa": {"C11": 500, "C12": 166, "C13": 121, "C14": 21, "C24": -21, "C33": 503, "C44": 150, "C56": 21, "C66": 167}, "band_gap_eV": {"HSE06": 8.17, "DD-r²SCAN": 10.51, "r²SCAN": 7.15, "HSEsol": 8.29}, "gap_under_pressure_meV_per_GPa": {"HSE06": 51.3, "DD-r²SCAN": 50.2, "r²SCAN": 49.6, "HSEsol": 49.6, "G₀W₀": 56.8}, "dipole_to_add_per_unit_charge_for_the_conduction_band_in_HSE06_eV": [17.6, 17.6, 5.3, 0.0, 0.0, 0.0]}, "states": [{"charge": 0, "net_spin_μB": 2, "structure_in_HSE06": {"point_group_within_0.04_Å": "1", "in_words": "One H lies between the sites, with 1 O at 0.97 Å. A site of Al, which in the perfect crystal has 6 neighbours at a mean 1.91 Å, is empty, with 6 O at 1.88 to 2.17 Å from its middle. The largest moments, in μB, are 0.74 on O and 0.72 on O.", "nearest_atoms_Å": ["H -0.24 -0.26 0.39", "O -0.68 -1.13 0.47", "O -0.48 1.82 0.50", "O 2.10 0.16 0.47", "O 1.01 -1.03 -1.82", "O -1.28 0.26 -1.83", "O 1.01 1.66 -1.86"]}, "Bader_charges_and_volumes_in_HSE06": "H +0.64 e and 1.8 Å³; the perfect host's Al +2.59 e and 3.1 Å³; the perfect host's O -1.72 e and 12.0 Å³", "elastic_dipole_eV": {"HSE06": [5.3, 3.5, 8.3, 2.7, 1.3, -1.0], "DD-r²SCAN": [5.4, 3.9, 8.5, 3.4, 1.0, -1.4], "r²SCAN": [3.8, 2.3, 5.9, 1.5, 0.7, -1.0], "HSEsol": [4.7, 2.6, 7.6, 2.7, 1.4, -0.9]}, "relaxation_volume_Å3": {"HSE06": 3.6, "DD-r²SCAN": 3.5, "r²SCAN": 2.5, "HSEsol": 3.0}, "slopes_of_the_formation_energy": {"meV_per_%_of_biaxial_strain": {"(0 0 1)": {"HSE06": -48, "DD-r²SCAN": -52, "r²SCAN": -33, "HSEsol": -34}}, "meV_per_%_of_strain_under_uniaxial_stress": {"[1 0 0]": {"HSE06": -23, "DD-r²SCAN": -21, "r²SCAN": -18, "HSEsol": -21}, "[0 1 0]": {"HSE06": -26, "DD-r²SCAN": -34, "r²SCAN": -21, "HSEsol": -19}, "[1 1 0]": {"HSE06": 0, "DD-r²SCAN": 0, "r²SCAN": 5, "HSEsol": 5}}}}, {"charge": -1, "net_spin_μB": 1, "structure_in_HSE06": {"point_group_within_0.04_Å": "1", "in_words": "One H lies between the sites, with 1 O at 0.98 Å. A site of Al, which in the perfect crystal has 6 neighbours at a mean 1.91 Å, is empty, with 6 O at 1.89 to 2.11 Å from its middle. The largest moments, in μB, are 0.71 on O.", "nearest_atoms_Å": ["H -0.12 -0.36 0.35", "O -0.78 -1.06 0.50", "O 1.82 0.21 0.54", "O -0.71 2.04 0.51", "O -1.42 0.37 -1.77", "O 0.88 -0.98 -1.79", "O 0.89 1.70 -1.79"]}, "Bader_charges_and_volumes_in_HSE06": "H +0.65 e and 1.7 Å³", "elastic_dipole_eV": {"HSE06": [8.3, 6.8, 3.5, 0.1, 0.3, -0.8], "DD-r²SCAN": [8.3, 7.4, 3.3, 0.0, 0.0, -0.5], "HSEsol": [7.4, 6.3, 2.8, 0.1, 0.3, -0.9]}, "relaxation_volume_Å3": {"HSE06": 3.8, "DD-r²SCAN": 3.6, "HSEsol": 3.3}, "relaxation_volume_with_the_Fermi_level_at_the_conduction_band_Å3": {"HSE06": -4.4, "DD-r²SCAN": -4.5, "HSEsol": -4.7}, "slopes_of_the_formation_energy": {"meV_per_%_of_biaxial_strain": {"(0 0 1)": {"HSE06": -134, "DD-r²SCAN": -140, "HSEsol": -123}}, "meV_per_%_of_strain_under_uniaxial_stress": {"[1 0 0]": {"HSE06": -56, "DD-r²SCAN": -55, "HSEsol": -51}, "[0 1 0]": {"HSE06": -52, "DD-r²SCAN": -52, "HSEsol": -51}, "[1 1 0]": {"HSE06": -33, "DD-r²SCAN": -41, "HSEsol": -29}}}}, {"charge": -2, "net_spin_μB": 0, "structure_in_HSE06": {"point_group_within_0.1_Å": "1", "in_words": "One H lies between the sites, with 1 O at 0.98 Å. A site of Al, which in the perfect crystal has 6 neighbours at a mean 1.91 Å, is empty, with 6 O at 1.88 to 2.12 Å from its middle.", "nearest_atoms_Å": ["H -0.17 -0.30 0.39", "O -0.74 -1.10 0.48", "O 1.92 0.14 0.51", "O -0.59 1.88 0.51", "O 0.93 -1.04 -1.82", "O -1.38 0.29 -1.82", "O 0.95 1.63 -1.84"]}, "Bader_charges_and_volumes_in_HSE06": "H +0.66 e and 1.6 Å³", "elastic_dipole_eV": {"HSE06": [12.5, 10.8, -0.9, 0.7, 0.7, -2.0], "DD-r²SCAN": [12.7, 10.9, -1.1, 0.7, 0.7, -2.0], "r²SCAN": [11.9, 10.2, -1.7, 0.7, 0.7, -2.0], "HSEsol": [11.7, 10.1, -1.9, 0.7, 0.7, -2.0]}, "relaxation_volume_Å3": {"HSE06": 4.4, "DD-r²SCAN": 4.2, "r²SCAN": 4.1, "HSEsol": 3.8}, "relaxation_volume_with_the_Fermi_level_at_the_conduction_band_Å3": {"HSE06": -12.0, "DD-r²SCAN": -11.9, "r²SCAN": -11.8, "HSEsol": -12.1}, "slopes_of_the_formation_energy": {"meV_per_%_of_biaxial_strain": {"(0 0 1)": {"HSE06": -237, "DD-r²SCAN": -241, "r²SCAN": -229, "HSEsol": -228}}, "meV_per_%_of_strain_under_uniaxial_stress": {"[1 0 0]": {"HSE06": -93, "DD-r²SCAN": -96, "r²SCAN": -90, "HSEsol": -90}, "[0 1 0]": {"HSE06": -101, "DD-r²SCAN": -104, "r²SCAN": -99, "HSEsol": -99}, "[1 1 0]": {"HSE06": -55, "DD-r²SCAN": -56, "r²SCAN": -52, "HSEsol": -53}}}}], "levels": [{"transition": "(0/-1)", "above_the_valence_band_eV": {"HSE06": 1.37, "DD-r²SCAN": 2.46, "HSEsol": 1.32}, "growth_of_its_distance_from_the_valence_band_meV_per_GPa": {"HSE06": 1, "DD-r²SCAN": 1, "HSEsol": 1}, "growth_of_its_distance_from_the_conduction_band_meV_per_GPa": {"HSE06": 50, "DD-r²SCAN": 50, "HSEsol": 48}}, {"transition": "(-1/-2)", "above_the_valence_band_eV": {"HSE06": 1.76, "DD-r²SCAN": 2.85, "HSEsol": 1.72}, "growth_of_its_distance_from_the_valence_band_meV_per_GPa": {"HSE06": 4, "DD-r²SCAN": 4, "HSEsol": 4}, "growth_of_its_distance_from_the_conduction_band_meV_per_GPa": {"HSE06": 47, "DD-r²SCAN": 47, "HSEsol": 46}}], "agreement_of_the_methods": "Each of the defect's volumes and slopes has 3 to 4 methods. Of the 18 that aren't close to zero, they agree on every sign, and their range is a median 8% of the largest size. They agree on the order of the charges' volumes.", "series_in_HSE06": {"hydrostatic_pressure": {"volume_change_%": [-1.5, 0.0, 1.5], "pressure_GPa": [3.99, 0.0, -3.74], "band_gap_eV": [8.369, 8.17, 7.973], "charge_0": {"change_in_formation_energy_meV": [80, 0, -93], "mean_distance_from_H_to_its_1_nearest_O_Å": [0.975, 0.974, 0.973], "mean_distance_from_an_empty_site_of_Al_to_its_neighbours_Å": [2.013, 2.033, 2.054]}, "charge_-1": {"change_in_formation_energy_meV": [85, 0, -97], "mean_distance_from_H_to_its_1_nearest_O_Å": [0.98, 0.978, 0.977], "mean_distance_from_an_empty_site_of_Al_to_its_neighbours_Å": [2.012, 2.031, 2.051]}, "charge_-2": {"change_in_formation_energy_meV": [100, 0, -113], "mean_distance_from_H_to_its_1_nearest_O_Å": [0.982, 0.981, 0.98], "mean_distance_from_an_empty_site_of_Al_to_its_neighbours_Å": [2.009, 2.028, 2.046]}, "(0/-1)_above_the_valence_band_eV": [1.374, 1.369, 1.364], "(-1/-2)_above_the_valence_band_eV": [1.774, 1.759, 1.743]}, "biaxial_strain_on_(0 0 1)": {"strain_%": [-2.0, -1.0, 0.0, 1.0, 2.0], "stress_GPa": [-13.01, -6.29, 0.0, 5.88, 11.37], "volume_change_per_unit_strain": 1.52, "band_gap_eV": [8.594, 8.408, 8.17, 7.843, 7.519], "rise_of_the_valence_top_beyond_its_mean_slope_meV": [222, 88, 0, -2, -6], "charge_0": {"change_in_formation_energy_meV": [2, 25, 0, -69, -177], "mean_distance_from_H_to_its_1_nearest_O_Å": [0.981, 0.977, 0.974, 0.972, 0.97], "mean_distance_from_an_empty_site_of_Al_to_its_neighbours_Å": [1.991, 2.012, 2.033, 2.055, 2.076]}, "charge_-1": {"change_in_formation_energy_meV": [-31, 28, 0, -151, -334], "mean_distance_from_H_to_its_1_nearest_O_Å": [0.986, 0.982, 0.978, 0.976, 0.974], "mean_distance_from_an_empty_site_of_Al_to_its_neighbours_Å": [1.992, 2.011, 2.031, 2.051, 2.072]}, "charge_-2": {"change_in_formation_energy_meV": [-42, 43, 0, -250, -524], "mean_distance_from_H_to_its_1_nearest_O_Å": [0.987, 0.984, 0.981, 0.979, 0.977], "mean_distance_from_an_empty_site_of_Al_to_its_neighbours_Å": [1.99, 2.008, 2.028, 2.047, 2.067]}, "(0/-1)_above_the_valence_band_eV": [1.335, 1.371, 1.369, 1.286, 1.212], "(-1/-2)_above_the_valence_band_eV": [1.748, 1.775, 1.759, 1.66, 1.568]}, "uniaxial_stress_along_[1 0 0]_unless_another_is_named": {"strain_%": [-1.0, 0.0, 1.0], "stress_GPa": [-4.3, 0.0, 4.23], "volume_change_per_unit_strain": 0.53, "band_gap_eV": [8.242, 8.17, 8.053], "rise_of_the_valence_top_beyond_its_mean_slope_meV": [40, 0, 0], "charge_0": {"direction": ["[1 1 0]", null, "[0 1 0]"], "change_in_formation_energy_meV": [-7, 0, -34], "mean_distance_from_H_to_its_1_nearest_O_Å": [0.976, 0.974, 0.973], "mean_distance_from_an_empty_site_of_Al_to_its_neighbours_Å": [2.025, 2.033, 2.041]}, "charge_-1": {"direction": ["[1 1 0]", null, "[1 0 0]"], "change_in_formation_energy_meV": [-14, 0, -64], "mean_distance_from_H_to_its_1_nearest_O_Å": [0.979, 0.978, 0.976], "mean_distance_from_an_empty_site_of_Al_to_its_neighbours_Å": [2.026, 2.031, 2.039]}, "charge_-2": {"direction": ["[1 1 0]", null, "[0 1 0]"], "change_in_formation_energy_meV": [-31, 0, -108], "mean_distance_from_H_to_its_1_nearest_O_Å": [0.982, 0.981, 0.981], "mean_distance_from_an_empty_site_of_Al_to_its_neighbours_Å": [2.021, 2.028, 2.035]}, "(0/-1)_above_the_valence_band_eV": [1.362, 1.369, 1.339], "(-1/-2)_above_the_valence_band_eV": [1.742, 1.759, 1.714]}}, "run_times": ["HSE06 relaxation and search for lower states of the perfect supercell, in the DFT code (190 atoms): 35 s on one H200.", "HSE06 relaxation and search for lower states, in the DFT code, 3 runs (190 atoms): 26 to 35 s each on one H100.", "HSE06 relaxations and searches for lower states under strain of the perfect supercell, in the DFT code (190 atoms): 43 s on one H100.", "HSE06 relaxations and searches for lower states under strain of the perfect supercell, in the DFT code, 4 runs (190 atoms): 38 to 74 s each on one H200.", "HSE06 relaxations and searches for lower states under strain, in the DFT code, 3 runs (190 atoms): 144 to 244 s each on one H100.", "DD-r²SCAN relaxation and search for lower states of the perfect supercell, in the DFT code (190 atoms): 36 s on one H200.", "DD-r²SCAN relaxation and search for lower states, in the DFT code, 3 runs (190 atoms): 33 to 63 s each on one H100.", "r²SCAN relaxation and search for lower states of the perfect supercell, in the DFT code (190 atoms): 118 s on 8 vCPUs (AMD EPYC).", "r²SCAN relaxation and search for lower states, in the DFT code, 3 runs (190 atoms): 262 to 783 s each on 8 vCPUs (Intel Xeon).", "HSEsol relaxation and search for lower states of the perfect supercell, in the DFT code (190 atoms): 35 s on one H200.", "HSEsol relaxation and search for lower states, in the DFT code, 3 runs (190 atoms): 42 to 52 s each on one H100."]}